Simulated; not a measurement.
{"series": "Ordered monolayers: R = undec-10-enyl; bare Cu₂O(111); 4.84 molecules per nm²", "what_changes": "the head", "about": "These values are gathered from the members' own records, and the series may have further members that aren't given here. A pair of members is compared in the methods that have both. The methods disagree on it if two put it in opposite orders, each by more than any stated margin, and it's otherwise too close to tell if one is within that margin. Signs are counted likewise. A percentage is null where the mean size is within the margin. Agreement between methods doesn't show that they're right.", "quantities": [{"quantity": "the energy of the equation, per molecule, in eV", "methods_and_checks": ["Plane-wave PAW DFT in VASP 6.6.1, at 0 K with no vibrations. rev-vdW-DF2 relaxed the structures, and r²SCAN+rVV10, optB88-vdW and BEEF-vdW are single points on those. These calculations missed our marks against measured monolayers, as their changes of work function are off by 69 to 87%, mostly too negative, and their energies are unchecked. A second, harder search of 55 random layers found a packing over 0.1 eV lower for 3 of them, by up to 0.3 eV (16%). It moved their changes of work function, which depend strongly on the packing, by about 0.14 eV (12%) on average, and by up to 1.6 eV."], "members": [{"member": "R–COOH → RCOO* + H*", "note": "Not every molecule has a bond to the face, going by distances. Protons moved as it relaxed. In each cell the molecules have given 2 to the face, where by the equation they give 3. The values are of the relaxed structure. One of the face's Cu has moved by 1.6 Å under the layer, and the values include that change of the face.", "rev-vdW-DF2": -2.04, "r²SCAN+rVV10": -2.2, "optB88-vdW": -2.53, "BEEF-vdW": -1.55}, {"member": "R–PO(OH)₂ → RPO₃H* + H*", "note": "Not every molecule has a bond to the face, going by distances. Protons moved as it relaxed. In each cell the molecules have given 2 to the face, where by the equation they give 3. The values are of the relaxed structure. One of the face's Cu has moved by 1.0 Å under the layer, and the values include that change of the face.", "rev-vdW-DF2": -2.72, "r²SCAN+rVV10": -2.94, "optB88-vdW": -3.23, "BEEF-vdW": -2.08}, {"member": "R–SH → RS* + H*", "note": "The molecules have pulled 2 Cu a cell out of the face, so they may go on to etch it.", "rev-vdW-DF2": -2.4, "r²SCAN+rVV10": -2.56, "optB88-vdW": -2.79, "BEEF-vdW": -2.0}], "agreement": {"margin": 0.1, "all methods": {"on_each_member's_sign": {"agree": 3, "disagree": 0}, "on_each_pair's_order": {"agree": 2, "disagree": 0, "too_close_to_tell": 1}}, "r²SCAN+rVV10 against rev-vdW-DF2": {"on_each_member's_sign": {"agree": 3, "disagree": 0}, "on_each_pair's_order": {"agree": 3, "disagree": 0}, "mean_difference": -0.18, "mean_absolute_difference_as_percent_of_the_mean_size": 7.5, "mean_absolute_difference_in_changes_between_members_as_percent_of_their_mean_size": 8.8}, "optB88-vdW against rev-vdW-DF2": {"on_each_member's_sign": {"agree": 3, "disagree": 0}, "on_each_pair's_order": {"agree": 3, "disagree": 0}, "mean_difference": -0.463, "mean_absolute_difference_as_percent_of_the_mean_size": 19.4, "mean_absolute_difference_in_changes_between_members_as_percent_of_their_mean_size": 17.6}, "BEEF-vdW against rev-vdW-DF2": {"on_each_member's_sign": {"agree": 3, "disagree": 0}, "on_each_pair's_order": {"agree": 2, "disagree": 0, "too_close_to_tell": 1}, "mean_difference": 0.51, "mean_absolute_difference_as_percent_of_the_mean_size": 21.4, "mean_absolute_difference_in_changes_between_members_as_percent_of_their_mean_size": 35.3}}}, {"quantity": "the change of work function, in eV", "methods_and_checks": ["Plane-wave PAW DFT in VASP 6.6.1, at 0 K with no vibrations. rev-vdW-DF2 relaxed the structures, and r²SCAN+rVV10, optB88-vdW and BEEF-vdW are single points on those. These calculations missed our marks against measured monolayers, as their changes of work function are off by 69 to 87%, mostly too negative, and their energies are unchecked. A second, harder search of 55 random layers found a packing over 0.1 eV lower for 3 of them, by up to 0.3 eV (16%). It moved their changes of work function, which depend strongly on the packing, by about 0.14 eV (12%) on average, and by up to 1.6 eV."], "members": [{"member": "R–COOH → RCOO* + H*", "note": "Not every molecule has a bond to the face, going by distances. Protons moved as it relaxed. In each cell the molecules have given 2 to the face, where by the equation they give 3. The values are of the relaxed structure. One of the face's Cu has moved by 1.6 Å under the layer, and the values include that change of the face.", "rev-vdW-DF2": -0.63, "r²SCAN+rVV10": -0.64, "optB88-vdW": -0.62, "BEEF-vdW": -0.49}, {"member": "R–PO(OH)₂ → RPO₃H* + H*", "note": "Not every molecule has a bond to the face, going by distances. Protons moved as it relaxed. In each cell the molecules have given 2 to the face, where by the equation they give 3. The values are of the relaxed structure. One of the face's Cu has moved by 1.0 Å under the layer, and the values include that change of the face.", "rev-vdW-DF2": -0.8, "r²SCAN+rVV10": -0.78, "optB88-vdW": -0.8, "BEEF-vdW": -0.66}, {"member": "R–SH → RS* + H*", "note": "The molecules have pulled 2 Cu a cell out of the face, so they may go on to etch it.", "rev-vdW-DF2": -0.97, "r²SCAN+rVV10": -0.95, "optB88-vdW": -0.98, "BEEF-vdW": -0.86}], "agreement": {"margin": 0.3, "all methods": {"on_each_member's_sign": {"agree": 3, "disagree": 0}, "on_each_pair's_order": {"agree": 1, "disagree": 0, "too_close_to_tell": 2}}, "r²SCAN+rVV10 against rev-vdW-DF2": {"on_each_member's_sign": {"agree": 3, "disagree": 0}, "on_each_pair's_order": {"agree": 1, "disagree": 0, "too_close_to_tell": 2}, "mean_difference": 0.01, "mean_absolute_difference_as_percent_of_the_mean_size": 2.1, "mean_absolute_difference_in_changes_between_members_as_percent_of_their_mean_size": null}, "optB88-vdW against rev-vdW-DF2": {"on_each_member's_sign": {"agree": 3, "disagree": 0}, "on_each_pair's_order": {"agree": 1, "disagree": 0, "too_close_to_tell": 2}, "mean_difference": 0.0, "mean_absolute_difference_as_percent_of_the_mean_size": 0.8, "mean_absolute_difference_in_changes_between_members_as_percent_of_their_mean_size": null}, "BEEF-vdW against rev-vdW-DF2": {"on_each_member's_sign": {"agree": 3, "disagree": 0}, "on_each_pair's_order": {"agree": 1, "disagree": 0, "too_close_to_tell": 2}, "mean_difference": 0.13, "mean_absolute_difference_as_percent_of_the_mean_size": 16.2, "mean_absolute_difference_in_changes_between_members_as_percent_of_their_mean_size": null}}}]}